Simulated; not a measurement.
{"formula": "FrAuTl2", "space_group": "Cmcm", "property": "relaxed structure and formation energy", "method": {"name": "r²SCAN", "program": "dft", "known_error": "On alloys and other crystals with few anions or none in our tests, it missed measured formation enthalpies by 0.05 eV per atom and volumes by 1.5% on average."}, "notes": ["A learned potential took the relaxation's first steps, and DFT finished it. No distortion of lower symmetry was looked for, except any that an order of spins or orbitals brings, so the crystal may be unstable against one.", "The values with spin–orbit coupling rest on a further run, with no atom moved. All the others leave it out.", "The hull is built from a list of measured and predicted phases of these elements, in the same method. Most of those were relaxed by a learned potential and then loosely by DFT, which in a few left the potential's cell as it was.", "The states at the Fermi level are averaged over about 0.1 eV.", "Our list of phases has no other structure of this formula, so none was compared.", "Nearly all the compounds of Fr from which the hull is built are copies of like elements' compounds, so a missing competing phase is likelier than usual.", "Francium has no stable isotope, so this crystal is radioactive."], "structure": {"cell": {"a": 4.597, "b": 14.249, "c": 8.687}, "sites": [["Fr", "4c", 0, 0.0375, 0.25], ["Au", "4c", 0, 0.7638, 0.25], ["Tl", "8f", 0, 0.3284, 0.0571]], "relaxed_in": "r²SCAN", "before_relaxation": {"source": "a guess, made by putting other elements into another crystal's structure, with its cell estimated from like compounds, by learned potentials and a fit to DFT's volumes", "space_group": "Cmcm", "cell": {"a": 4.72, "b": 13.913, "c": 8.654}, "sites": [["Fr", "4c", 0, 0.0432, 0.25], ["Au", "4c", 0, 0.7704, 0.25], ["Tl", "8f", 0, 0.3331, 0.0573]]}}, "values": {"formation_energy_eV_per_atom": -0.178, "energy_above_hull_meV_per_atom": 2, "band_gap_eV": 0.0, "states_at_fermi_level_per_eV_per_atom": 0.67, "unenhanced_sommerfeld_coefficient_mJ_per_K2_per_mol_of_atoms": 1.57, "density_g_per_cm3": 9.67, "volume_Å3_per_atom": 35.56, "magnetic_order": "none", "formation_energy_with_spin_orbit_eV_per_atom": -0.178, "band_gap_with_spin_orbit_eV": 0.0, "states_at_fermi_level_with_spin_orbit_per_eV_per_atom": 0.71, "dimensions_of_bonding": 3, "is_polar": false, "nearest_neighbours_Å": {"Au–Tl": 2.97, "Fr–Au": 3.9}, "neighbours": {"Fr": "3 Au (1 at 3.90 and 2 at 3.96 Å), 10 Tl (4 at 4.01, 4 at 4.12 and 2 at 4.47 Å) and 4 Fr (2 at 4.47 and 2 at 4.60 Å)", "Au": "6 Tl (2 at 2.97 and 4 at 2.99 Å) and 3 Fr (1 at 3.90 and 2 at 3.96 Å)", "Tl": "3 Au (1 at 2.97 and 2 at 2.99 Å), 3 Tl (1 at 3.35 and 2 at 3.36 Å) and 4 Fr (2 at 4.01 and 2 at 4.12 Å)"}, "lowest_mixture_of_other_formulas": [{"formula": "Fr2Au3Tl", "space_group": "Pmma", "share_of_atoms": 0.5, "formation_energy_eV_per_atom": -0.284, "structure_is_by_analogy": true}, {"formula": "FrTl4", "space_group": "I4/mmm", "share_of_atoms": 0.417, "formation_energy_eV_per_atom": -0.092, "structure_is_by_analogy": true}, {"formula": "Tl", "share_of_atoms": 0.083}], "energy_above_that_mixture_meV_per_atom": 2}, "notes_on_the_results": {"notes": ["The formation energy is relative to bcc Fr (a calculated form, as the solid has never been made), fcc Au and hcp Tl.", "The relaxed crystal is itself among the listed phases, one built by analogy with a form of CsAuTl₂.", "No lower state came from starting with parallel or opposed spins."]}, "run_times": {"relaxation_and_ground_state": ["The learned potential PET-MAD, first guess at the structure, which DFT may not use (8 atoms): 15 s on 4 vCPUs (AMD EPYC).", "r²SCAN single point, 8 runs (8 atoms): from 12 s (120 k-points, light settings) to 2.1 min (120 k-points, spin-polarised, light settings) on 4 vCPUs, summing to 7.7 min.", "r²SCAN single point, 2 runs (16 atoms, spin-polarised, light settings): 38 s (60 k-points) and 51 s (72 k-points) on 16 vCPUs (Intel Xeon).", "r²SCAN relaxation, 2 runs (8 atoms, 10 steps): 70 s (144 k-points) and 2.0 min (324 k-points) on 16 vCPUs (Intel Xeon).", "r²SCAN single point with band energies (8 atoms, 162 k-points, bands at 166 k-points): 24 s on 16 vCPUs (Intel Xeon).", "r²SCAN single point with density of states (8 atoms, 80 k-points, 640-point k-mesh for the density of states): 18 s on 16 vCPUs (Intel Xeon).", "r²SCAN+SOC single point with density of states (8 atoms, 80 k-points, 640-point k-mesh for the density of states): 3.6 min on 16 vCPUs (Intel Xeon).", "Together these used 2.9 vCPU-hours."]}}